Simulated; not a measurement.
{"material": "Fm-3m PbSe(111) on Pbca ZnSb(001)", "family": "junctions of semiconductors and insulators", "design": {"substrate": "ZnSb", "film": "PbSe", "fit": 1}, "method": "One abrupt interface between two stoichiometric slabs in vacuum, at 0 K, with the film strained to the substrate. Indices are on the axes of each space group's standard setting. Each crystal was relaxed beforehand in r²SCAN+rVV10 in VASP. The learned potential PET-MAD ranked its faces and endings, and with D3 chose the arrangement, and but for magnetic metals and some other magnets set the film's thinning and inner displacements and each slab's far face, which DFT holds as they are. r²SCAN+rVV10 in our DFT code (PAW, 480 eV, dipole correction) relaxed up to 6 Å on each side of the interface, and the same atoms of each slab alone, for up to three pairs of endings. The values are those of the pair with the highest work of separation less the cost of its two cuts, which is the potential's less what the bare slabs gain in DFT. Band edges are those of the unstrained bulk crystals in HSE06, plus any spin–orbit shift, lined up by the atoms' potentials in each slab's middle, and followed to the interface along any field there. The spin–orbit shifts of PbSe are HSE06's own, on that build. They're how far the whole zone's edges move, against the mean potential, when the coupling is turned on. The spin–orbit shifts of ZnSb are from r²SCAN in VASP.", "check_against_measurements": {"summary": "The valence offsets were compared with published measurements on 103 pairs, whatever face was measured, and the conduction offsets on 40, many of them derived from measured gaps. They were 0.91 and 0.93 eV off (root mean square). Half of the valence offsets were within 0.38 eV, but 19 missed by over 1 eV, and the worst by 3.9 eV. Sorted afterwards, those with a face that is said to be made neutral by a partly filled plane, or with a warning of a field, did no better than predicting no change, and those with a gap of over 6 eV were about 1.2 eV off. The work and the dipole are unchecked. About a fifth of the library was added after this comparison: most of its magnets, ordered alloys and semimetals, every crystal of over 24 atoms, and those with Pr, Nd or a noble gas.", "properties": {"valence offset": {"bar": "missed, with a mean error in a change of 0.92 eV, against a bar of 0.35 and 1.76 for predicting no change", "least_change_taken_as_resolved": "0.95 eV"}, "conduction offset": {"bar": "missed, with a mean error in a change of 0.70 eV, against a bar of 0.35 and 1.42 for predicting no change", "least_change_taken_as_resolved": "0.95 eV"}}}, "known_limit": "Our DFT code often warns that a k-mesh, which is shifted off Γ, lacks the crystal's symmetry. For 107 bulk crystals with that warning, the HSE06 gaps were within 0.1 eV of VASP's. Its effect on the slabs is untested.", "warnings": ["Nothing tests how far the two crystals would react in time, or whether this interface could be grown. Other faces, endings or oxygen contents can give very different values."], "caution": "Some of these results are doubtful; see the notes after them.", "substrate": {"formula": "ZnSb", "space_group": "Pbca", "lattice_lengths_A": [6.194, 7.691, 8.097], "face": "(001)", "cells_in_the_ending": 1, "outer_planes_before_relaxing": "Zn₂Sb₂, Zn₂Sb₂ at 2.0 Å", "on_the_relaxed_bare_face": "each element's outermost atom lies at a depth of 0.0 Å for Sb and 0.9 Å for Zn", "hse06_gap_eV": 0.57, "r2scan_rvv10_gap_without_spin_orbit_coupling_eV": 0.43, "spin_orbit_coupling_included": true, "bare_ionisation_energy_eV": 4.56, "bare_electron_affinity_eV": 3.99}, "film": {"formula": "PbSe", "space_group": "Fm-3m", "lattice_lengths_A": [6.145, 6.145, 6.145], "face": "(111)", "cells_in_the_ending": 2, "outer_planes_before_relaxing": "Pb, Se₂ at 1.8 Å", "on_the_relaxed_bare_face": "each element's outermost atom lies at a depth of 0.0 Å for Pb and 1.3 Å for Se", "note": "The lattice lengths are the unstrained crystal's, and the bare levels the strained film's.", "hse06_gap_eV": 0.15, "r2scan_rvv10_gap_without_spin_orbit_coupling_eV": 0.57, "spin_orbit_coupling_included": true, "bare_ionisation_energy_eV": 4.08, "bare_electron_affinity_eV": 3.93}, "fit": "6 cells of PbSe(111) on 2 of ZnSb(001), with [11-2] along [010], in 95.3 Å² and 180 atoms; the film is strained by +2.2% and −5.0% in the plane and +2.1% along its normal", "values": {"valence_offset_eV": 0.35, "conduction_offset_eV": -0.07, "work_of_separation_J_per_m2": 0.27, "shortest_distance_across_A": 3.18, "interface_dipole_eV": -0.14, "alignment": "between types I and II, as the two conduction edges are nearly level"}, "standard_errors": {}, "definitions": {"valence_offset_eV": "The film's valence edge less the substrate's.", "conduction_offset_eV": "The film's conduction edge less the substrate's.", "work_of_separation_J_per_m2": "The energy to part the interface into two relaxed slabs, with the film still strained.", "shortest_distance_across_A": "The shortest distance between an atom of the substrate and one of the film.", "interface_dipole_eV": "How far joining raises the film's levels against the substrate's, from where a common vacuum level puts them."}, "search": ["the learned potential PET-MAD, with D3's dispersion, relaxed 32 placings, and has a work of separation of 0.34 J/m² for this one", "ZnSb ends, before relaxing and in one cell of its face, in Zn₂Sb₂, Zn₂Sb₂ at 2.0 Å", "PbSe(111) is made neutral by a partly filled outer plane, and ends, before relaxing and in 2 cells of its face, in Pb, Se₂ at 1.8 Å"], "other_endings": [], "bonding": "shortest distance across 3.18 Å (Pb–Zn, the film's atom first); contacts within 1.17 times their covalent radii and 0.7 Å of both atoms' shortest: Pb–Sb 1.0 per nm² at 3.31 Å", "structure": {"cell_A": [[0.0, 7.692, 0.0], [-12.388, 0.0, 0.0], [0.0, 0.0, 64.0]], "symbols": "Zn Zn Sb Sb Sb Sb Zn Zn Zn Zn Sb Sb Sb Sb Zn Zn Zn Zn Sb Sb Sb Sb Zn Zn Zn Zn Sb Sb Sb Sb Zn Zn Zn Zn Sb Sb Sb Sb Zn Zn Zn Zn Sb Sb Sb Sb Zn Zn Zn Zn Sb Sb Sb Sb Zn Zn Zn Zn Sb Sb Sb Sb Zn Zn Zn Zn Sb Sb Sb Sb Zn Zn Zn Zn Sb Sb Sb Sb Zn Zn Zn Zn Sb Sb Sb Sb Zn Zn Zn Zn Sb Sb Sb Sb Zn Zn Pb Se Se Pb Pb Se Se Pb Pb Se Se Pb Pb Se Se Pb Pb Se Se Pb Pb Se Se Pb Pb Se Se Pb Pb Se Se Pb Pb Se Se Pb Pb Se Se Pb Pb Se Se Pb Pb Se Se Pb Pb Se Se Pb Pb Se Se Pb Pb Se Se Pb Pb Se Se Pb Pb Se Se Pb Pb Se Se Pb Pb Se Se Pb Pb Se Se Pb Pb Se Se Pb", "substrate_atoms": 96, "positions_from_the_learned_potential_A": [[-2.89, 6.66, 8.25], [-6.41, 2.82, 8.27], [-2.24, 4.36, 7.31], [-0.87, 0.52, 7.31], [-3.98, 3.23, 9.22], [-5.32, 7.08, 9.22], [-2.47, 1.14, 9.48], [-0.66, 5.0, 9.48], [-5.89, 0.86, 11.32], [-3.4, 4.7, 11.32], [-0.93, 3.23, 11.48], [-2.17, 7.07, 11.48], [-5.31, 4.49, 13.25], [-3.98, 0.64, 13.25], [-0.24, 6.88, 13.39], [-2.86, 3.04, 13.39], [-3.34, 6.88, 15.39], [-5.95, 3.04, 15.39], [-2.22, 4.49, 15.52], [-0.88, 0.64, 15.52], [-3.98, 3.21, 17.3], [-5.31, 7.05, 17.3], [-2.86, 0.81, 17.43], [-0.24, 4.65, 17.43], [-5.95, 0.81, 19.43], [-3.34, 4.65, 19.43], [-0.88, 3.21, 19.57], [-2.22, 7.05, 19.57], [-5.31, 4.49, 21.34], [-3.98, 0.64, 21.34], [-0.24, 6.88, 21.48], [-2.86, 3.04, 21.48], [-3.34, 6.88, 23.48], [-5.95, 3.04, 23.48], [-2.22, 4.49, 23.62], [-0.88, 0.64, 23.62], [-4.03, 3.22, 25.38], [-5.28, 7.08, 25.4], [-2.81, 0.86, 25.52], [-0.32, 4.72, 25.54], [-5.56, 1.11, 27.42], [-3.61, 4.93, 27.4], [-0.9, 3.23, 27.64], [-2.23, 7.09, 27.64], [-5.32, 4.36, 29.53], [-3.95, 0.44, 29.61], [-12.22, 6.83, 28.6], [-3.35, 2.71, 28.54], [-9.09, 6.66, 8.25], [-0.22, 2.82, 8.27], [-8.43, 4.36, 7.31], [-7.07, 0.52, 7.31], [-10.18, 3.23, 9.22], [-11.51, 7.08, 9.22], [-8.66, 1.14, 9.48], [-6.86, 5.0, 9.48], [-12.08, 0.86, 11.32], [-9.6, 4.7, 11.32], [-7.12, 3.23, 11.48], [-8.36, 7.07, 11.48], [-11.51, 4.49, 13.25], [-10.17, 0.64, 13.25], [-6.44, 6.88, 13.39], [-9.05, 3.04, 13.39], [-9.53, 6.88, 15.39], [-12.15, 3.04, 15.39], [-8.41, 4.49, 15.52], [-7.08, 0.64, 15.52], [-10.17, 3.21, 17.3], [-11.51, 7.05, 17.3], [-9.05, 0.81, 17.43], [-6.44, 4.65, 17.43], [-12.15, 0.81, 19.43], [-9.53, 4.65, 19.43], [-7.08, 3.21, 19.57], [-8.41, 7.05, 19.57], [-11.51, 4.49, 21.34], [-10.17, 0.64, 21.34], [-6.44, 6.88, 21.48], [-9.05, 3.04, 21.48], [-9.53, 6.88, 23.48], [-12.15, 3.04, 23.48], [-8.41, 4.49, 23.62], [-7.08, 0.64, 23.62], [-10.22, 3.22, 25.39], [-11.46, 7.08, 25.4], [-8.97, 0.86, 25.54], [-6.49, 4.71, 25.55], [-11.62, 1.24, 27.33], [-9.87, 5.02, 27.32], [-7.08, 3.22, 27.65], [-8.39, 7.11, 27.68], [-11.54, 4.51, 29.44], [-10.16, 0.56, 29.59], [-6.05, 6.7, 28.8], [-9.52, 2.87, 28.63], [-5.29, 3.26, 56.69], [-5.3, 1.0, 55.1], [-7.36, 4.61, 55.3], [-5.29, 6.1, 53.3], [-7.36, 2.21, 53.41], [-5.3, 3.67, 51.48], [-7.36, 7.37, 51.59], [-5.29, 1.14, 49.73], [-7.36, 4.98, 49.73], [-5.29, 6.26, 47.91], [-7.36, 2.42, 47.91], [-5.29, 3.7, 46.1], [-7.36, 7.55, 46.1], [-5.29, 1.14, 44.29], [-7.36, 4.98, 44.29], [-5.29, 6.26, 42.48], [-7.36, 2.42, 42.48], [-5.29, 3.7, 40.67], [-7.36, 7.55, 40.67], [-5.29, 1.14, 38.86], [-7.36, 4.98, 38.86], [-5.3, 6.37, 37.11], [-7.35, 2.44, 37.14], [-5.31, 3.93, 35.13], [-7.34, 0.0, 35.29], [-5.28, 1.57, 33.18], [-7.37, 5.15, 33.47], [-7.39, 2.88, 31.85], [-9.42, 3.26, 56.69], [-9.43, 1.0, 55.1], [-11.48, 4.61, 55.3], [-9.42, 6.1, 53.3], [-11.49, 2.21, 53.41], [-9.42, 3.67, 51.48], [-11.48, 7.37, 51.59], [-9.42, 1.14, 49.73], [-11.49, 4.98, 49.73], [-9.42, 6.26, 47.91], [-11.49, 2.42, 47.91], [-9.42, 3.7, 46.1], [-11.49, 7.55, 46.1], [-9.42, 1.14, 44.29], [-11.49, 4.98, 44.29], [-9.42, 6.26, 42.48], [-11.49, 2.42, 42.48], [-9.42, 3.7, 40.67], [-11.49, 7.55, 40.67], [-9.42, 1.14, 38.86], [-11.49, 4.98, 38.86], [-9.39, 6.45, 37.04], [-11.49, 2.44, 37.13], [-9.41, 3.91, 35.19], [-11.48, 7.66, 35.23], [-9.34, 1.41, 33.54], [-11.49, 5.06, 33.49], [-11.48, 2.61, 32.09], [-1.16, 3.26, 56.69], [-1.17, 1.0, 55.1], [-3.23, 4.61, 55.3], [-1.16, 6.1, 53.3], [-3.23, 2.21, 53.41], [-1.17, 3.67, 51.48], [-3.23, 7.37, 51.59], [-1.16, 1.14, 49.73], [-3.23, 4.98, 49.73], [-1.16, 6.26, 47.91], [-3.23, 2.42, 47.91], [-1.16, 3.7, 46.1], [-3.23, 7.55, 46.1], [-1.16, 1.14, 44.29], [-3.23, 4.98, 44.29], [-1.16, 6.26, 42.48], [-3.23, 2.42, 42.48], [-1.16, 3.7, 40.67], [-3.23, 7.55, 40.67], [-1.16, 1.14, 38.86], [-3.23, 4.98, 38.86], [-1.18, 6.43, 37.05], [-3.24, 2.47, 37.16], [-1.17, 3.91, 35.2], [-3.24, 7.67, 35.29], [-1.26, 1.38, 33.48], [-3.24, 5.21, 33.55], [-3.15, 2.91, 31.92]], "relaxed_positions_A": [[-2.89, 6.66, 8.25], [-6.41, 2.82, 8.27], [-2.24, 4.36, 7.31], [-0.87, 0.52, 7.31], [-3.98, 3.23, 9.22], [-5.32, 7.08, 9.22], [-2.47, 1.14, 9.48], [-0.66, 5.0, 9.48], [-5.89, 0.86, 11.32], [-3.4, 4.7, 11.32], [-0.93, 3.23, 11.48], [-2.17, 7.07, 11.48], [-5.31, 4.49, 13.25], [-3.98, 0.64, 13.25], [-0.24, 6.88, 13.39], [-2.86, 3.04, 13.39], [-3.34, 6.88, 15.39], [-5.95, 3.04, 15.39], [-2.22, 4.49, 15.52], [-0.88, 0.64, 15.52], [-3.98, 3.21, 17.3], [-5.31, 7.05, 17.3], [-2.86, 0.81, 17.43], [-0.24, 4.65, 17.43], [-5.95, 0.81, 19.43], [-3.34, 4.65, 19.43], [-0.88, 3.21, 19.57], [-2.22, 7.05, 19.57], [-5.31, 4.49, 21.34], [-3.98, 0.64, 21.34], [-0.24, 6.88, 21.48], [-2.86, 3.04, 21.48], [-3.34, 6.88, 23.48], [-5.95, 3.04, 23.48], [-2.22, 4.49, 23.62], [-0.88, 0.64, 23.62], [-4.0, 3.19, 25.36], [-5.3, 7.04, 25.37], [-2.82, 0.81, 25.54], [-0.32, 4.67, 25.57], [-5.54, 1.06, 27.46], [-3.62, 4.84, 27.44], [-0.89, 3.21, 27.68], [-2.25, 7.05, 27.64], [-5.36, 4.34, 29.56], [-3.94, 0.4, 29.64], [-12.21, 6.81, 28.6], [-3.25, 2.76, 28.85], [-9.09, 6.66, 8.25], [-0.22, 2.82, 8.27], [-8.43, 4.36, 7.31], [-7.07, 0.52, 7.31], [-10.18, 3.23, 9.22], [-11.51, 7.08, 9.22], [-8.66, 1.14, 9.48], [-6.86, 5.0, 9.48], [-12.08, 0.86, 11.32], [-9.6, 4.7, 11.32], [-7.12, 3.23, 11.48], [-8.36, 7.07, 11.48], [-11.51, 4.49, 13.25], [-10.17, 0.64, 13.25], [-6.44, 6.88, 13.39], [-9.05, 3.04, 13.39], [-9.53, 6.88, 15.39], [-12.15, 3.04, 15.39], [-8.41, 4.49, 15.52], [-7.08, 0.64, 15.52], [-10.17, 3.21, 17.3], [-11.51, 7.05, 17.3], [-9.05, 0.81, 17.43], [-6.44, 4.65, 17.43], [-12.15, 0.81, 19.43], [-9.53, 4.65, 19.43], [-7.08, 3.21, 19.57], [-8.41, 7.05, 19.57], [-11.51, 4.49, 21.34], [-10.17, 0.64, 21.34], [-6.44, 6.88, 21.48], [-9.05, 3.04, 21.48], [-9.53, 6.88, 23.48], [-12.15, 3.04, 23.48], [-8.41, 4.49, 23.62], [-7.08, 0.64, 23.62], [-10.2, 3.19, 25.37], [-11.48, 7.04, 25.38], [-8.97, 0.82, 25.55], [-6.47, 4.67, 25.55], [-11.6, 1.22, 27.37], [-9.93, 5.0, 27.33], [-7.06, 3.19, 27.64], [-8.4, 7.07, 27.67], [-11.53, 4.5, 29.47], [-10.12, 0.54, 29.59], [-6.06, 6.68, 28.8], [-9.47, 2.89, 28.71], [-5.3, 3.24, 56.69], [-5.31, 0.98, 55.1], [-7.36, 4.59, 55.3], [-5.3, 6.08, 53.31], [-7.37, 2.19, 53.42], [-5.3, 3.65, 51.48], [-7.36, 7.35, 51.59], [-5.3, 1.12, 49.73], [-7.37, 4.96, 49.73], [-5.3, 6.24, 47.92], [-7.37, 2.4, 47.92], [-5.3, 3.68, 46.1], [-7.37, 7.53, 46.1], [-5.3, 1.12, 44.29], [-7.37, 4.96, 44.29], [-5.3, 6.24, 42.48], [-7.37, 2.4, 42.48], [-5.3, 3.68, 40.67], [-7.37, 7.53, 40.67], [-5.3, 1.12, 38.86], [-7.37, 4.96, 38.86], [-5.31, 6.32, 37.08], [-7.35, 2.43, 37.1], [-5.32, 3.93, 35.12], [-7.33, 0.0, 35.35], [-5.25, 1.53, 33.12], [-7.38, 5.17, 33.43], [-7.43, 2.85, 31.92], [-9.42, 3.24, 56.69], [-9.44, 0.98, 55.1], [-11.49, 4.59, 55.3], [-9.43, 6.08, 53.31], [-11.5, 2.19, 53.42], [-9.43, 3.65, 51.48], [-11.49, 7.35, 51.59], [-9.43, 1.12, 49.73], [-11.5, 4.96, 49.73], [-9.43, 6.24, 47.92], [-11.5, 2.4, 47.92], [-9.43, 3.68, 46.1], [-11.5, 7.53, 46.1], [-9.43, 1.12, 44.29], [-11.5, 4.96, 44.29], [-9.43, 6.24, 42.48], [-11.5, 2.4, 42.48], [-9.43, 3.68, 40.67], [-11.5, 7.53, 40.67], [-9.43, 1.12, 38.86], [-11.5, 4.96, 38.86], [-9.4, 6.41, 37.0], [-11.49, 2.44, 37.08], [-9.41, 3.9, 35.19], [-11.48, 7.67, 35.31], [-9.35, 1.34, 33.52], [-11.5, 5.04, 33.46], [-11.51, 2.57, 32.16], [-1.17, 3.24, 56.69], [-1.18, 0.98, 55.1], [-3.24, 4.59, 55.3], [-1.17, 6.08, 53.31], [-3.24, 2.19, 53.42], [-1.18, 3.65, 51.48], [-3.24, 7.35, 51.59], [-1.17, 1.12, 49.73], [-3.24, 4.96, 49.73], [-1.17, 6.24, 47.92], [-3.24, 2.4, 47.92], [-1.17, 3.68, 46.1], [-3.24, 7.53, 46.1], [-1.17, 1.12, 44.29], [-3.24, 4.96, 44.29], [-1.17, 6.24, 42.48], [-3.24, 2.4, 42.48], [-1.17, 3.68, 40.67], [-3.24, 7.53, 40.67], [-1.17, 1.12, 38.86], [-3.24, 4.96, 38.86], [-1.19, 6.4, 37.02], [-3.26, 2.46, 37.11], [-1.18, 3.91, 35.24], [-3.27, 7.71, 35.36], [-1.27, 1.32, 33.51], [-3.24, 5.25, 33.54], [-3.09, 2.96, 32.02]], "largest_force_eV_per_A": 0.027}, "notes_on_the_results": {"warnings": ["PbSe's bare levels, and so the dipole, are those of its partly filled plane, and may be far from a real surface's. So may the line-up, where the crystals hardly bond.", "Spin–orbit coupling may close or invert PbSe's gap, so its edges may be out by a few tenths of an eV.", "The comparison with measurements had no search of the whole zone, and took every spin–orbit shift from r²SCAN, so it doesn't test how the edges of ZnSb and PbSe are found here."]}, "run_times": ["structure search with the learned potential PET-MAD and D3 (180 atoms): 286 s on 16 vCPUs (AMD EPYC).", "r²SCAN+rVV10 potentials and edges of a bulk crystal in our DFT code, 2 runs (2 to 16 atoms): 4 to 7 s each on 16 vCPUs (AMD EPYC).", "HSE06 band edges of a bulk crystal in our DFT code, 2 runs (2 to 16 atoms): 6 to 23 s each on 16 vCPUs (AMD EPYC).", "r²SCAN+rVV10 relaxation of a slab in our DFT code, 3 runs (84 to 180 atoms): 66 to 654 s each on 16 vCPUs (AMD EPYC).", "r²SCAN+rVV10 single point of a slab in our DFT code, 3 runs (84 to 180 atoms): 48 to 419 s each on 16 vCPUs (AMD EPYC).", "HSE06 band edges of ZnSb, at listed points and over the zone, in our DFT code (16 atoms): 21 s on 16 vCPUs (AMD EPYC).", "HSE06 band edges of PbSe, at listed points and over the zone, in our DFT code (2 atoms): 9 s on 16 vCPUs (Intel Xeon).", "HSE06 band edges of PbSe over the zone, without and with spin–orbit coupling, each started from r²SCAN, in our DFT code (2 atoms): 41 s on 16 vCPUs (Intel Xeon)."]}